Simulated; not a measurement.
{"formula": "Cs2SbH", "space_group": "Pnma", "property": "effective masses", "method": {"name": "r²SCAN+rVV10 without spin–orbit coupling or phonons, as the bare bands' conductivity masses, averaged over each edge's carriers at 300 K", "program": "The DFT code and BoltzTraP2 26.3.1", "known_error": "In our tests against HSE06 with spin–orbit coupling, r²SCAN's mean masses were 8% off for the electrons of 12 semiconductors and 13% off for the holes of nine, which were mostly too light."}, "notes": ["A carrier's mass is the harmonic mean over directions.", "The distance to the next band is the least at one k-point, among the states within 0.1 eV of the edge.", "Spin–orbit coupling on its heavy atoms can change the masses markedly.", "Spin–orbit coupling splits a degenerate valence top, and can make the holes' density-of-states mass lighter.", "Values are capped at 50 mₑ. A heavier mass is only rough, and the interpolation's noise can make it far too light.", "Coordinates of k are in the reciprocal axes of the conventional cell.", "The remaining notes are on the crystal's structure and ground state.", "The gap in r²SCAN+rVV10 is typically 20 to 30% too narrow, by our tests."], "values": {"electron_mass_mₑ": 0.36, "electron_masses_by_direction_mₑ": {"along b": 0.3, "along c": 0.36, "along a": 0.45}, "electron_density_of_states_mass_mₑ": 0.35, "effective_density_of_conduction_states_at_300_K_per_cm3": 5.2e+18, "conduction_bottom_at": "Γ", "distance_to_the_next_conduction_band_eV": 0.22, "hole_mass_mₑ": 2.2, "hole_masses_by_direction_mₑ": {"along c": 1.4, "along a": 1.5, "along b": "over 50"}, "hole_density_of_states_mass_mₑ": 4.9, "effective_density_of_valence_states_at_300_K_per_cm3": 2.7e+20, "valence_top_at": "zone-boundary point k = (0, 0, 0.5)", "distance_to_the_next_valence_band_eV": 0.0}, "structure": {"cell": {"a": 12.713, "b": 9.281, "c": 6.338}, "sites": [["Cs", "8d", 0.1281, 0.0007, 0.2259], ["Sb", "4c", 0.3777, 0.25, 0.2277], ["H", "4c", 0.2807, 0.25, 0.4217]], "relaxed_in": "r²SCAN+rVV10", "starting_structure": "a guess, made by putting other elements into another crystal's structure, and relaxing or resizing it with learned potentials"}, "ground_state": {"method": "r²SCAN+rVV10", "program": "dft", "energy_above_hull_meV_per_atom": 4, "magnetic_order": "none"}, "notes_on_the_results": {"notes": ["Holes, whose edge lies at the zone-boundary point k = (0, 0, 0.5): 1.44 mₑ along c, 1.54 along a and 67 along b, with a harmonic mean of 2.21. Their density-of-states mass, with all bands and valleys, is 4.88 mₑ. Two bands meet at the edge, to within 5 meV."]}, "run_times": {"this_property": ["r²SCAN+rVV10 single point with band energies, 6 runs (16 atoms, 12 k-points): from 8 s (bands at 24 k-points) to 42 s (bands at 244 k-points) on 16 vCPUs, summing to 2.6 min.", "r²SCAN+rVV10 single point with band energies (16 atoms, 12 k-points, bands at 1 k-point): 7 s on 4 vCPUs (AMD EPYC).", "BoltzTraP2, band interpolation and Boltzmann transport (16 atoms, 10 bands, 416 irreducible k-points): 8 s on 4 vCPUs (AMD EPYC).", "Together these used 43 vCPU-minutes."]}}